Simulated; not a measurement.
{"formula": "La2Ti4O11", "space_group": "C2/c", "property": "elastic stiffness", "method": {"name": "r²SCAN, from the stresses under strains of about 1% with the atoms relaxed, at 0 K", "program": "dft", "known_error": "In our tests of r²SCAN on semiconductors and insulators without moments, the bulk modulus was typically 6% from the measured one (167 crystals), and the shear modulus 4%, mostly too high (57)."}, "notes": ["The constants are the independent ones, in Voigt's notation, with x along a and y in the plane of a and b.", "The first three moduli are a polycrystal's, as Hill's means of Reuss's and Voigt's bounds, and they give the sound speeds and the Debye temperature. The hydrostatic bulk modulus is a single crystal's, in the limit of zero pressure. The minimum conductivity is Cahill's estimate of what vibrations alone would carry in the same solid fully disordered, at high temperature, and isn't the crystal's.", "An elastically stable crystal can still have unstable vibrations.", "The remaining notes are on the crystal's structure and ground state.", "In a wide-gap oxide of Ti, V, Nb, Ta, Mo or W, the gap in r²SCAN is typically 0 to 15% below the measured edge of absorption, by our tests."], "values": {"bulk_modulus_GPa": 144, "shear_modulus_GPa": 60.1, "young_modulus_GPa": 158, "poisson_ratio": 0.32, "elastically_stable": true, "elastic_constants_GPa": {"C11": 158, "C12": 110, "C13": 113, "C22": 278, "C23": 106, "C33": 240, "C44": 67.6, "C55": 70.7, "C66": 64.0, "C15": 11.7, "C25": -10.5, "C35": -13.3, "C46": -0.9}, "density_g_per_cm3": 4.98, "hydrostatic_bulk_modulus_GPa": 140, "bulk_modulus_bounds_GPa": [140, 148], "shear_modulus_bounds_GPa": [56.6, 63.6], "universal_anisotropy_index": 0.68, "bulk_over_shear_modulus": 2.4, "young_moduli_along_x_y_z_GPa": [84.1, 193, 150], "linear_compressibilities_along_x_y_z_per_TPa": [4.33, 1.28, 1.55], "longitudinal_sound_speed_km_per_s": 6.71, "transverse_sound_speed_km_per_s": 3.47, "mean_sound_speed_km_per_s": 3.89, "debye_temperature_K": 497, "minimum_lattice_thermal_conductivity_W_per_m_K": 1.4}, "structure": {"cell": {"a": 13.886, "b": 5.088, "c": 12.91, "beta": 109.36}, "sites": [["La", "8f", 0.1979, 0.0058, 0.0965], ["Ti", "8f", 0.0299, 0.4535, 0.9029], ["Ti", "8f", 0.1071, 0.0488, 0.3114], ["O", "4e", 0, 0.3391, 0.25], ["O", "8f", 0.0428, 0.1478, 0.6696], ["O", "8f", 0.0673, 0.3546, 0.0556], ["O", "8f", 0.1352, 0.2721, 0.438], ["O", "8f", 0.155, 0.2368, 0.9042], ["O", "8f", 0.2161, 0.1476, 0.2808]], "relaxed_in": "r²SCAN", "starting_structure": "a guess, made by putting other elements into another crystal's structure, and relaxing or resizing it with learned potentials"}, "ground_state": {"method": "r²SCAN", "program": "dft", "energy_above_hull_meV_per_atom": 0, "magnetic_order": "none"}, "run_times": {"this_property": ["r²SCAN relaxation in a fixed cell for the elastic constants, 9 runs (34 atoms, 48 k-points): from 17 s (2 steps) to 61 s (7 steps) on 16 vCPUs (AMD EPYC), summing to 6.0 min."]}}